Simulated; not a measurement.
{"property": "wetting of a surface by a metal: the energies of its first pseudomorphic layers", "metal": "Cu", "substrate": "Ag(111)", "series": ["Whole layers on Ag(111), by the metal", "Whole layers of Cu, by the substrate"], "slab": "The slab was cut from the bulk crystal, and its lowest 2 atoms are held. Its cell has 8 atoms.", "method": "Plane-wave PAW DFT, with a dipole correction, a 17×17 k-mesh and 0.15 eV of Gaussian smearing, from which the energies are extrapolated to none. r²SCAN+rVV10 (cutoff 450 eV) chose the structures. PBEsol (420 eV), rev-vdW-DF2 (420 eV) and RPBE (420 eV) relaxed those again wherever they give a value, with no wider search. Each of these has its own lattice constant. In the DFT code each final energy had a search for lower electronic states with collinear spins, which doesn't try every magnetic order. There is no spin–orbit, zero-point or thermal term, and no vibrations were calculated. The free atom is in each method's lowest state, which needn't be the real atom's.", "search": "Each layer has one atom in the face's smallest cell. It was relaxed from each deep hollow of the best stack so far. Each method then relaxed the best again from a shifted start with no symmetry, while the other places may be saddles. The buried layer began as the first, with its atom and the substrate's top one swapped. The face's smallest cell allows nothing with a longer period, such as a slightly denser or looser layer, a dislocation, a ripple, or an alloy or antiferromagnetic order within a layer, any of which could lie lower. The clean face is unreconstructed too, which favours wetting where the real one reconstructs.", "definitions": "A layer's energy is the best stack's with it less the best without it, for each atom, over the unstrained bulk metal. If the first is negative, a whole layer is lower than large islands on this bare surface, so the metal wets it in equilibrium. If it's positive, this pseudomorphic layer alone doesn't wet.", "known_errors": "This method missed our own mark against measurements. In r²SCAN+rVV10 the first layer's sign gave the observed growth in 29 of 35 pairs, and wrongly said 'wets' in 1 and 'does not wet' in 5, while guessing that metals alone are wetted gets 29. Most of the latter misses are cobalt's. Real growth needn't be in equilibrium, and no nitride or carbide was among those pairs. On twelve of their own faces, metals' layers, which should be zero, were within 0.04 eV of it (about 1% of their cohesive energies). The smallest cell can hold a layer that isn't stable. Growing a stack layer by layer can miss a lower one. ", "layers'_energies_over_the_bulk_metal_eV": {"layer 1": {"r²SCAN+rVV10": 0.58, "PBEsol": 0.54, "rev-vdW-DF2": 0.49, "RPBE": 0.51}, "layer 2": {"r²SCAN+rVV10": 0.22, "PBEsol": 0.21, "rev-vdW-DF2": 0.19, "RPBE": 0.18}, "layer 3": {"r²SCAN+rVV10": 0.23, "PBEsol": 0.21, "rev-vdW-DF2": 0.19, "RPBE": 0.2}}, "agreement_on_the_sign": {"layer 1": "all 4 methods agree", "layer 2": "all 4 methods agree", "layer 3": "all 4 methods agree"}, "first_layer's_change_of_the_surface_energy_J_per_m2": {"r²SCAN+rVV10": 1.29, "PBEsol": 1.22, "rev-vdW-DF2": 1.07, "RPBE": 1.06}, "first_layer's_binding_against_free_atoms_eV": {"r²SCAN+rVV10": 3.56, "PBEsol": 3.54, "rev-vdW-DF2": 3.11, "RPBE": 2.53}, "first_layer_buried_under_the_substrate's_top_layer_over_lying_on_it_eV": {"r²SCAN+rVV10": -0.26, "PBEsol": -0.27, "rev-vdW-DF2": -0.24, "RPBE": -0.25}, "free_atom's_unpaired_electrons": {"r²SCAN+rVV10": 1.0, "PBEsol": 1.0, "rev-vdW-DF2": 1.0, "RPBE": 1.0}, "bulk_metal_cohesive_energy_eV": {"r²SCAN+rVV10": 4.14, "PBEsol": 4.08, "rev-vdW-DF2": 3.6, "RPBE": 3.04}, "in_r²SCAN+rVV10": {"surface_cell_ang": [[2.883, 0.0], [1.441, 2.497]], "bulk_metal": "fcc, with a = 3.561 Å", "principal_strains_of_the_layers_percent": {"against its own fcc (111)": [14.5, 14.5]}, "clean_slab": {"work_function_eV": 4.48}, "with 1 layer": {"neighbours_beneath_from_the_first_layer_up": ["3 Ag at 2.64 Å, and straight above Ag at a depth of 6.76 Å"], "top_layer's_other_places_over_this_one_eV": {"3 Ag at 2.65 Å, and straight above Ag at a depth of 4.42 Å": 0.01}, "bader_charges_from_the_first_layer_up_e": [0.02], "Hirshfeld_moments_from_the_first_layer_up_muB": [0.0], "top_layer's_d_band_centre_within_-10_to_8_eV_of_the_Fermi_level_eV": -2.14, "work_function_eV": 4.44, "atoms_ang": ["Ag 1.441 0.832 2.000", "Ag 2.883 1.664 4.354", "Ag 0.000 0.000 6.708", "Ag 1.441 0.832 9.064", "Ag 2.882 1.664 11.421", "Ag 0.000 0.000 13.779", "Ag 1.441 0.832 16.131", "Ag 2.882 1.664 18.485", "Cu 4.324 2.496 20.538"]}, "with 2 layers": {"neighbours_beneath_from_the_first_layer_up": ["3 Ag at 2.67 Å, and straight above Ag at a depth of 6.80 Å", "3 Cu at 2.42 Å, and straight above Ag at a depth of 6.21 Å"], "top_layer's_other_places_over_this_one_eV": {"3 Cu at 2.43 Å, and straight above Ag at a depth of 3.86 Å": 0.02}, "bader_charges_from_the_first_layer_up_e": [0.08, -0.03], "Hirshfeld_moments_from_the_first_layer_up_muB": [0.0, 0.0], "top_layer's_d_band_centre_within_-10_to_8_eV_of_the_Fermi_level_eV": -2.14, "work_function_eV": 4.45, "atoms_ang": ["Ag 1.441 0.832 2.000", "Ag 2.883 1.664 4.354", "Ag 0.000 0.003 6.703", "Ag 1.441 0.839 9.066", "Ag 2.882 1.674 11.421", "Ag -0.001 0.012 13.784", "Ag 1.441 0.847 16.138", "Ag 2.882 1.681 18.497", "Cu 4.324 2.514 20.583", "Cu 5.765 3.346 22.345"]}, "with 3 layers": {"neighbours_beneath_from_the_first_layer_up": ["3 Ag at 2.67 Å, and straight above Ag at a depth of 6.81 Å", "3 Cu at 2.47 Å, and straight above Ag at a depth of 6.27 Å", "3 Cu at 2.43 Å, and straight above Ag at a depth of 5.68 Å"], "top_layer's_other_places_over_this_one_eV": {"3 Cu at 2.44 Å, and straight above Cu at a depth of 3.60 Å": 0.02}, "bader_charges_from_the_first_layer_up_e": [0.05, 0.03, -0.03], "Hirshfeld_moments_from_the_first_layer_up_muB": [0.0, 0.0, 0.0], "top_layer's_d_band_centre_within_-10_to_8_eV_of_the_Fermi_level_eV": -2.14, "work_function_eV": 4.48, "atoms_ang": ["Ag 1.441 0.832 2.000", "Ag 2.883 1.664 4.354", "Ag 0.000 -0.003 6.707", "Ag 1.442 0.826 9.061", "Ag 2.883 1.656 11.417", "Ag 0.000 -0.011 13.774", "Ag 1.442 0.819 16.130", "Ag 2.883 1.650 18.494", "Cu 4.325 2.481 20.581", "Cu 5.766 3.313 22.401", "Cu 7.208 4.145 24.178"]}, "with the buried layer": {"top_atoms_ang": ["Ag 0.000 0.000 13.786", "Ag 1.442 0.832 16.138", "Cu 2.883 1.664 18.212", "Ag 4.324 2.497 20.270"]}}, "run_times": ["r²SCAN+rVV10 relaxation of a bulk metal in the DFT code, 2 runs (1 atoms): 8 s each on 8 vCPUs (AMD EPYC).", "r²SCAN+rVV10 relaxation of a clean slab (8 atoms): 63 s on 16 vCPUs (AMD EPYC).", "r²SCAN+rVV10 relaxation of whole layers, with the search for lower states, in the DFT code, 8 runs (9 to 11 atoms): 141 to 211 s each on 8 vCPUs (AMD EPYC).", "r²SCAN+rVV10 relaxation of whole layers from a shifted start, with no symmetry, in the DFT code, 4 runs (9 to 11 atoms): 36 to 51 s each on 8 vCPUs (AMD EPYC).", "PBEsol relaxation of a bulk metal in the DFT code, 2 runs (1 atoms): 7 to 8 s each on 8 vCPUs (AMD EPYC).", "PBEsol relaxation of a clean slab (8 atoms): 5 s on 16 vCPUs (AMD EPYC).", "PBEsol relaxation of whole layers, with the search for lower states, in the DFT code, 4 runs (9 to 11 atoms): 76 to 168 s each on 8 vCPUs (AMD EPYC).", "PBEsol relaxation of whole layers from a shifted start, with no symmetry, in the DFT code, 4 runs (9 to 11 atoms): 24 to 45 s each on 8 vCPUs (AMD EPYC).", "rev-vdW-DF2 relaxation of a bulk metal in the DFT code, 2 runs (1 atoms): 6 to 8 s each on 8 vCPUs (AMD EPYC).", "rev-vdW-DF2 relaxation of a clean slab (8 atoms): 5 s on 16 vCPUs (AMD EPYC).", "rev-vdW-DF2 relaxation of whole layers, with the search for lower states, in the DFT code, 4 runs (9 to 11 atoms): 69 to 103 s each on 8 vCPUs (AMD EPYC).", "rev-vdW-DF2 relaxation of whole layers from a shifted start, with no symmetry, in the DFT code, 4 runs (9 to 11 atoms): 29 to 74 s each on 8 vCPUs (AMD EPYC).", "RPBE relaxation of a bulk metal in the DFT code, 2 runs (1 atoms): 6 to 8 s each on 8 vCPUs (AMD EPYC).", "RPBE relaxation of a clean slab (8 atoms): 5 s on 16 vCPUs (AMD EPYC).", "RPBE relaxation of whole layers, with the search for lower states, in the DFT code, 4 runs (9 to 11 atoms): 77 to 103 s each on 8 vCPUs (AMD EPYC).", "RPBE relaxation of whole layers from a shifted start, with no symmetry, in the DFT code, 4 runs (9 to 11 atoms): 35 to 57 s each on 8 vCPUs (AMD EPYC).", "r²SCAN+rVV10 single point of a clean slab, with the search for lower states, in the DFT code (8 atoms): 64 s on 16 vCPUs (AMD EPYC).", "r²SCAN+rVV10 states of a free atom in the DFT code (1 atoms): 31 s on 8 vCPUs (AMD EPYC).", "PBEsol single point of a clean slab, with the search for lower states, in the DFT code (8 atoms): 34 s on 16 vCPUs (AMD EPYC).", "PBEsol states of a free atom in the DFT code (1 atoms): 11 s on 8 vCPUs (AMD EPYC).", "rev-vdW-DF2 single point of a clean slab, with the search for lower states, in the DFT code (8 atoms): 40 s on 16 vCPUs (AMD EPYC).", "rev-vdW-DF2 states of a free atom in the DFT code (1 atoms): 23 s on 8 vCPUs (AMD EPYC).", "RPBE single point of a clean slab, with the search for lower states, in the DFT code (8 atoms): 42 s on 16 vCPUs (AMD EPYC).", "RPBE states of a free atom in the DFT code (1 atoms): 11 s on 8 vCPUs (AMD EPYC)."]}